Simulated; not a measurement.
{"material": "Pm-3n V₃Sb(100) on P4₂/mnm MgF₂(110)", "family": "metals on semiconductors and insulators", "design": {"substrate": "MgF2", "film": "V3Sb", "fit": 1}, "method": "One abrupt interface between two stoichiometric slabs in vacuum, at 0 K, with the film strained to the substrate. Indices are on the axes of each space group's standard setting. Each crystal was relaxed beforehand in r²SCAN+rVV10 in VASP. The learned potential PET-MAD ranked its faces and endings, and with D3 chose the arrangement, and but for magnetic metals and some other magnets set the film's thinning and inner displacements and each slab's far face, which DFT holds as they are. r²SCAN+rVV10 in our DFT code (PAW, 480 eV, dipole correction) relaxed up to 6 Å on each side of the interface, and the same atoms of each slab alone, for up to three pairs of endings. The values are those of the pair with the highest work of separation less the cost of its two cuts, which is the potential's less what the bare slabs gain in DFT. Band edges are those of the unstrained bulk crystals in HSE06, plus any spin–orbit shift from r²SCAN in VASP, lined up by the atoms' potentials in each slab's middle, and followed to the interface along any field there.", "check_against_measurements": {"summary": "The barriers were compared with published measurements on 249 pairs, whatever face was measured and with a pair's two barriers related by its measured gap, and were 0.45 eV off for electrons and 0.53 for holes (root mean square), with the largest misses on wide gaps. Their differences between two substrates under one metal beat predicting none, though for electrons only narrowly without the gaps of over 5 eV, but those between two metals on one substrate didn't: they were 0.44 eV off against 0.38, though 70% of those measured at 0.2 eV or more had the right sign. The works were compared with those of 62 pairs, mostly from liquid drops on ceramics or glass and then raised by 28% (the median by which the solid metals' calculated surface energies exceed their liquids' measured surface tensions), and were 0.76 J/m² too high on average, most of all on nitrides, SiC and diamond, and their differences were worse than predicting none (1.04 against 0.54 J/m²). The dipole is unchecked. Where two metals' barriers were calculated to differ by 0.65 eV or more, the measured difference was typically a third of that, so a ranking of metals is the calculation's, and may not hold in real contacts. The 25 electron barriers that were calculated at 0.6 eV or less, with 1.5 eV or more for holes, were 0.5 eV too low on average. About a fifth of the library was added after this comparison: most of its magnets, ordered alloys and semimetals, every crystal of over 24 atoms, and those with Pr, Nd or a noble gas. Eleven electron barriers with those metals, seven of them Cr's, were then 0.77 eV off, or 0.43 without Cr on BN, which was 2.2 eV too low. Three more were stopped unfinished.", "properties": {"electron barrier": {"bar": "missed, with an error in a change of substrate of 0.63 eV, against a bar of 0.40 and 1.31 for predicting no change", "least_change_taken_as_resolved": "0.65 eV"}, "hole barrier": {"bar": "missed, with an error in a change of substrate of 0.80 eV, against a bar of 0.40 and 1.71 for predicting no change", "least_change_taken_as_resolved": "0.8 eV"}}, "failed": {"a barrier's change between two metals on one substrate": "an error of 0.44 eV, against a bar of 0.40 and 0.38 for predicting no change", "work of separation": "an error in a change of 1.04 J/m², against a bar of 0.45 and 0.54 for predicting no change"}}, "known_limit": "Against measurements of liquid metals on crystals with a gap, this method's works of separation did worse than predicting no change. They are those of ideal, clean faces, and can be many times the measured ones, above all on diamond, SiC and nitrides.", "warnings": ["Nothing tests how far the two crystals would react in time, or whether this interface could be grown. Other faces, endings or oxygen contents can give very different values."], "substrate": {"formula": "MgF2", "space_group": "P4_2/mnm", "lattice_lengths_A": [4.586, 4.586, 3.027], "face": "(110)", "cells_in_the_ending": 1, "outer_planes_before_relaxing": "F, Mg₂F₂ at 1.3 Å, F at 2.6 Å", "on_the_relaxed_bare_face": "each element's outermost atom lies at a depth of 0.0 Å for F and 1.1 Å for Mg", "hse06_gap_eV": 9.63, "r2scan_rvv10_gap_without_spin_orbit_coupling_eV": 8.14, "spin_orbit_coupling_included": false, "bare_ionisation_energy_eV": 11.38, "bare_electron_affinity_eV": 1.74}, "film": {"formula": "V3Sb", "space_group": "Pm-3n", "lattice_lengths_A": [4.899, 4.899, 4.899], "face": "(100)", "cells_in_the_ending": 1, "outer_planes_before_relaxing": "V, V₂Sb at 1.2 Å, V at 2.4 Å", "on_the_relaxed_bare_face": "each element's outermost atom lies at a depth of 0.0 Å for V and 0.9 Å for Sb", "note": "The lattice lengths are the unstrained crystal's, and the bare levels the strained film's.", "bare_work_function_eV": 3.57}, "fit": "4 cells of V₃Sb(100) on 5 of MgF₂(110), with [011] along [1-11], in 98.2 Å² and 260 atoms; the film is strained by +4.7% and −2.3% in the plane and −0.2% along its normal", "values": {"electron_barrier_eV": 2.2, "hole_barrier_eV": 7.43, "work_of_separation_J_per_m2": 0.6, "shortest_distance_across_A": 2.04, "interface_dipole_eV": -0.37}, "standard_errors": {}, "definitions": {"electron_barrier_eV": "The substrate's conduction edge less the Fermi level.", "hole_barrier_eV": "The Fermi level less the substrate's valence edge.", "work_of_separation_J_per_m2": "The energy to part the interface into two relaxed slabs, with the film still strained.", "shortest_distance_across_A": "The shortest distance between an atom of the substrate and one of the film.", "interface_dipole_eV": "How far joining raises the film's levels against the substrate's, from where a common vacuum level puts them."}, "search": ["the learned potential PET-MAD, with D3's dispersion, relaxed 32 placings of 2 pairs of endings, and has a work of separation of 0.71 J/m² for this one", "MgF₂ ends, before relaxing and in one cell of its face, in F, Mg₂F₂ at 1.3 Å, F at 2.6 Å", "V₃Sb ends, before relaxing and in one cell of its face, in V, V₂Sb at 1.2 Å, V at 2.4 Å"], "other_endings": ["in the same DFT with V₃Sb ending in V₂Sb, V at 1.2 Å, V₂Sb at 2.4 Å, which ranks 0.15 J/m² behind: electron barrier 2.26 eV, hole barrier 7.37 eV, dipole −0.01 eV and work of separation 0.48 J/m², with a bare work function of 4.00 eV for V₃Sb and V–F nearest across (its joined cell's furthest atom, of F, moved 0.34 Å)"], "bonding": "shortest distance across 2.04 Å (V–F, the film's atom first); contacts within 1.17 times their covalent radii and 0.7 Å of both atoms' shortest: V–F 3.1 per nm² at 2.04–2.18 Å, V–Mg 2.0 per nm² at 3.30–3.39 Å", "structure": {"cell_A": [[3.027, 6.486, 0.0], [-12.107, 6.486, 0.0], [0.0, 0.0, 44.8]], "symbols": "F Mg Mg F F F F Mg Mg F F F F Mg Mg F F F F Mg Mg F F F F Mg Mg F F F F Mg Mg F F F F Mg Mg F F F F Mg Mg F F F F Mg Mg F F F F Mg Mg F F F F Mg Mg F F F F Mg Mg F F F F Mg Mg F F F F Mg Mg F F F F Mg Mg F F F F Mg Mg F F F F Mg Mg F F F F Mg Mg F F F F Mg Mg F F F F Mg Mg F F F F Mg Mg F F F F Mg Mg F F F F Mg Mg F F F F Mg Mg F F F F Mg Mg F F F F Mg Mg F F F F Mg Mg F F F F Mg Mg F F F F Mg Mg F F F F Mg Mg F F F V V Sb V V V Sb V V V Sb V V V Sb V V V Sb V V V Sb V V V Sb V V V Sb V V V Sb V V V Sb V V V Sb V V V Sb V V V Sb V V V Sb V V V Sb V V V Sb V V V Sb V V V Sb V V V Sb V V V Sb V", "substrate_atoms": 180, "positions_from_the_learned_potential_A": [[-9.08, 6.49, 6.74], [-9.08, 9.73, 8.15], [-7.57, 6.49, 7.89], [-7.56, 8.5, 7.94], [-7.56, 10.96, 7.93], [-9.08, 6.48, 9.3], [-9.08, 9.73, 10.06], [-9.08, 6.49, 11.27], [-7.57, 9.73, 11.35], [-7.57, 11.69, 11.31], [-7.57, 7.77, 11.31], [-9.08, 9.73, 12.6], [-9.08, 6.49, 13.29], [-9.08, 9.73, 14.57], [-7.57, 6.49, 14.57], [-7.57, 8.45, 14.57], [-7.57, 11.01, 14.57], [-9.08, 6.49, 15.85], [-9.08, 9.73, 16.53], [-9.08, 6.49, 17.81], [-7.57, 9.73, 17.81], [-7.57, 11.69, 17.81], [-7.57, 7.77, 17.81], [-9.08, 9.73, 19.09], [-9.08, 6.49, 19.77], [-9.09, 9.75, 21.0], [-7.56, 6.49, 21.01], [-7.58, 8.46, 21.05], [-7.55, 11.01, 21.06], [-9.07, 6.46, 22.31], [-9.12, 9.73, 22.97], [-9.08, 6.51, 24.25], [-7.57, 9.74, 24.12], [-7.55, 11.72, 24.33], [-7.55, 7.77, 24.33], [-8.95, 9.77, 25.52], [-6.06, 6.49, 6.74], [-6.05, 9.73, 8.15], [-4.54, 6.49, 7.89], [-4.54, 8.5, 7.94], [-7.56, 4.47, 7.93], [-6.06, 6.48, 9.3], [-6.05, 9.73, 10.06], [-6.05, 6.49, 11.27], [-4.54, 9.73, 11.35], [-7.57, 5.2, 11.31], [-4.54, 7.77, 11.31], [-6.05, 9.73, 12.6], [-6.05, 6.49, 13.29], [-6.05, 9.73, 14.57], [-4.54, 6.49, 14.57], [-4.54, 8.45, 14.57], [-7.57, 4.52, 14.57], [-6.05, 6.49, 15.85], [-6.05, 9.73, 16.53], [-6.05, 6.49, 17.81], [-4.54, 9.73, 17.81], [-7.57, 5.21, 17.81], [-4.54, 7.77, 17.81], [-6.05, 9.73, 19.09], [-6.05, 6.49, 19.77], [-6.04, 9.73, 21.0], [-4.52, 6.5, 21.04], [-4.52, 8.46, 21.07], [-7.55, 4.53, 21.08], [-6.06, 6.49, 22.33], [-6.01, 9.72, 22.98], [-6.05, 6.53, 24.26], [-4.55, 9.76, 24.3], [-7.59, 5.27, 24.36], [-4.55, 7.79, 24.44], [-6.16, 9.76, 25.47], [-3.03, 6.49, 6.74], [-6.05, 3.24, 8.15], [-1.52, 6.49, 7.89], [-1.51, 8.5, 7.94], [-4.54, 4.47, 7.93], [-3.03, 6.48, 9.3], [-6.05, 3.25, 10.06], [-3.03, 6.49, 11.27], [-4.54, 3.24, 11.35], [-4.54, 5.2, 11.31], [-1.51, 7.77, 11.31], [-3.03, 9.73, 12.6], [-3.03, 6.49, 13.29], [-3.03, 9.73, 14.57], [-1.51, 6.49, 14.57], [-1.51, 8.45, 14.57], [-4.54, 4.52, 14.57], [-3.03, 6.49, 15.85], [-3.03, 9.73, 16.53], [-3.03, 6.49, 17.81], [-4.54, 3.24, 17.81], [-4.54, 5.21, 17.81], [-1.51, 7.77, 17.81], [-3.03, 9.73, 19.09], [-3.03, 6.49, 19.77], [-6.04, 3.24, 21.04], [-1.51, 6.49, 21.05], [-1.51, 8.45, 21.08], [-4.54, 4.54, 21.12], [-3.0, 6.51, 22.42], [-3.0, 9.66, 23.06], [-3.07, 6.45, 24.43], [-4.52, 3.24, 24.39], [-4.56, 5.23, 24.33], [-1.54, 7.72, 24.62], [-6.11, 3.57, 25.54], [-0.0, 0.01, 6.74], [0.0, 3.24, 8.15], [-10.6, 6.49, 7.89], [-10.59, 8.5, 7.94], [1.52, 4.47, 7.93], [3.02, 6.48, 9.3], [-0.0, 3.25, 10.06], [-12.11, 6.49, 11.27], [1.51, 3.24, 11.35], [1.51, 5.2, 11.31], [-10.59, 7.77, 11.31], [-0.0, 3.24, 12.6], [0.0, 0.0, 13.29], [-0.0, 3.24, 14.57], [-10.59, 6.49, 14.57], [-10.59, 8.45, 14.57], [1.51, 4.52, 14.57], [0.0, 0.0, 15.85], [-0.0, 3.24, 16.53], [0.0, 0.0, 17.81], [1.51, 3.24, 17.81], [1.51, 5.21, 17.81], [-10.59, 7.77, 17.81], [-0.0, 3.24, 19.09], [0.0, 0.0, 19.77], [-0.01, 3.25, 21.04], [-10.6, 6.5, 21.02], [-10.59, 8.46, 21.08], [1.5, 4.54, 21.08], [-0.02, 0.02, 22.36], [0.02, 3.27, 23.03], [-9.08, 12.95, 24.29], [-10.55, 9.71, 24.31], [1.53, 5.19, 24.47], [-10.56, 7.71, 24.46], [0.04, 3.04, 25.5], [-0.0, 6.49, 6.74], [-3.02, 3.24, 8.15], [1.51, 6.49, 7.89], [-1.51, 2.02, 7.94], [-1.51, 4.47, 7.93], [-0.0, 6.48, 9.3], [-3.03, 3.25, 10.06], [0.0, 6.49, 11.27], [-1.51, 3.24, 11.35], [-1.51, 5.2, 11.31], [-1.51, 1.29, 11.31], [-3.03, 3.24, 12.6], [-0.0, 6.49, 13.29], [-3.03, 3.24, 14.57], [1.51, 6.49, 14.57], [-1.51, 1.96, 14.57], [-1.51, 4.52, 14.57], [-0.0, 6.49, 15.85], [-3.03, 3.24, 16.53], [-0.0, 6.49, 17.81], [-1.51, 3.24, 17.81], [-1.51, 5.21, 17.81], [-1.51, 1.28, 17.81], [-3.03, 3.24, 19.09], [-0.0, 6.49, 19.77], [-3.03, 3.24, 21.04], [1.5, 6.5, 21.03], [-1.52, 1.97, 21.12], [-1.53, 4.53, 21.13], [-0.02, 6.45, 22.4], [-3.05, 3.2, 23.05], [0.02, 6.47, 24.37], [-1.54, 3.23, 24.31], [-1.49, 5.2, 24.42], [-1.5, 1.24, 24.33], [-2.98, 3.23, 25.61], [-10.22, 10.33, 37.64], [1.06, 6.3, 37.64], [-8.36, 12.36, 38.06], [-7.61, 9.93, 36.75], [-9.51, 11.93, 35.49], [-10.25, 6.32, 35.49], [-9.88, 9.12, 35.34], [-7.61, 9.93, 34.18], [-10.23, 10.34, 32.99], [1.06, 6.28, 32.99], [-8.37, 12.36, 32.99], [-7.6, 9.94, 31.84], [-9.48, 11.93, 30.46], [-10.25, 6.32, 30.49], [-9.88, 9.12, 30.64], [-7.6, 9.91, 29.31], [-10.14, 10.37, 28.32], [1.1, 6.4, 28.17], [-8.32, 12.4, 27.84], [-7.49, 9.95, 27.11], [-4.17, 7.09, 37.64], [-4.99, 9.54, 37.64], [-2.31, 9.12, 38.06], [-1.55, 6.69, 36.75], [-3.46, 8.68, 35.49], [-4.19, 3.07, 35.49], [-3.83, 5.88, 35.34], [-1.56, 6.69, 34.18], [-4.17, 7.1, 32.99], [-4.99, 9.52, 32.99], [-2.31, 9.12, 32.99], [-1.55, 6.69, 31.86], [-3.48, 8.68, 30.57], [-4.18, 3.08, 30.57], [-3.81, 5.87, 30.58], [-1.54, 6.69, 29.3], [-4.14, 6.95, 28.11], [-5.03, 9.53, 28.26], [-2.29, 9.09, 28.14], [-1.54, 6.71, 27.18], [-2.66, 2.22, 37.64], [-3.48, 4.67, 37.64], [-0.79, 4.26, 38.06], [-0.04, 1.83, 36.75], [-1.94, 3.82, 35.49], [0.35, 4.7, 35.49], [0.71, 7.5, 35.34], [-0.04, 1.83, 34.18], [-2.66, 2.23, 32.99], [-3.48, 4.66, 32.99], [-0.8, 4.26, 32.99], [-0.05, 1.83, 31.84], [-1.92, 3.82, 30.54], [0.36, 4.7, 30.55], [0.72, 7.52, 30.58], [-0.02, 1.86, 29.31], [-2.57, 2.17, 28.1], [-3.51, 4.78, 28.1], [-0.76, 4.32, 28.08], [-0.1, 1.85, 27.14], [-8.71, 5.47, 37.64], [-9.53, 7.92, 37.64], [-6.85, 7.5, 38.06], [-6.09, 5.07, 36.75], [-8.0, 7.06, 35.49], [-5.71, 7.94, 35.49], [-5.34, 10.74, 35.34], [-6.1, 5.07, 34.18], [-8.71, 5.47, 32.99], [-9.53, 7.9, 32.99], [-6.85, 7.5, 32.99], [-6.08, 5.06, 31.83], [-8.0, 7.07, 30.45], [-5.7, 7.93, 30.49], [-5.33, 10.75, 30.63], [-6.09, 5.05, 29.31], [-8.68, 5.41, 28.24], [-9.48, 7.88, 28.32], [-6.82, 7.44, 27.85], [-6.06, 4.97, 27.08]], "relaxed_positions_A": [[-9.08, 6.49, 6.74], [-9.08, 9.73, 8.15], [-7.57, 6.49, 7.89], [-7.56, 8.5, 7.94], [-7.56, 10.96, 7.93], [-9.08, 6.48, 9.3], [-9.08, 9.73, 10.06], [-9.08, 6.49, 11.27], [-7.57, 9.73, 11.35], [-7.57, 11.69, 11.31], [-7.57, 7.77, 11.31], [-9.08, 9.73, 12.6], [-9.08, 6.49, 13.29], [-9.08, 9.73, 14.57], [-7.57, 6.49, 14.57], [-7.57, 8.45, 14.57], [-7.57, 11.01, 14.57], [-9.08, 6.49, 15.85], [-9.08, 9.73, 16.53], [-9.08, 6.49, 17.81], [-7.57, 9.73, 17.81], [-7.57, 11.69, 17.81], [-7.57, 7.77, 17.81], [-9.08, 9.73, 19.09], [-9.08, 6.49, 19.77], [-9.1, 9.73, 21.05], [-7.57, 6.49, 21.04], [-7.57, 8.46, 21.07], [-7.57, 11.0, 21.07], [-9.09, 6.49, 22.34], [-9.15, 9.71, 23.01], [-9.08, 6.48, 24.3], [-7.59, 9.7, 24.17], [-7.56, 11.69, 24.31], [-7.57, 7.74, 24.31], [-8.93, 9.74, 25.57], [-6.06, 6.49, 6.74], [-6.05, 9.73, 8.15], [-4.54, 6.49, 7.89], [-4.54, 8.5, 7.94], [-7.56, 4.47, 7.93], [-6.06, 6.48, 9.3], [-6.05, 9.73, 10.06], [-6.05, 6.49, 11.27], [-4.54, 9.73, 11.35], [-7.57, 5.2, 11.31], [-4.54, 7.77, 11.31], [-6.05, 9.73, 12.6], [-6.05, 6.49, 13.29], [-6.05, 9.73, 14.57], [-4.54, 6.49, 14.57], [-4.54, 8.45, 14.57], [-7.57, 4.52, 14.57], [-6.05, 6.49, 15.85], [-6.05, 9.73, 16.53], [-6.05, 6.49, 17.81], [-4.54, 9.73, 17.81], [-7.57, 5.21, 17.81], [-4.54, 7.77, 17.81], [-6.05, 9.73, 19.09], [-6.05, 6.49, 19.77], [-6.04, 9.73, 21.04], [-4.52, 6.49, 21.07], [-4.53, 8.45, 21.05], [-7.56, 4.53, 21.06], [-6.06, 6.52, 22.33], [-6.02, 9.73, 22.99], [-6.03, 6.52, 24.27], [-4.53, 9.76, 24.36], [-7.58, 5.26, 24.33], [-4.54, 7.79, 24.37], [-6.14, 9.73, 25.49], [-3.03, 6.49, 6.74], [-6.05, 3.24, 8.15], [-1.52, 6.49, 7.89], [-1.51, 8.5, 7.94], [-4.54, 4.47, 7.93], [-3.03, 6.48, 9.3], [-6.05, 3.25, 10.06], [-3.03, 6.49, 11.27], [-4.54, 3.24, 11.35], [-4.54, 5.2, 11.31], [-1.51, 7.77, 11.31], [-3.03, 9.73, 12.6], [-3.03, 6.49, 13.29], [-3.03, 9.73, 14.57], [-1.51, 6.49, 14.57], [-1.51, 8.45, 14.57], [-4.54, 4.52, 14.57], [-3.03, 6.49, 15.85], [-3.03, 9.73, 16.53], [-3.03, 6.49, 17.81], [-4.54, 3.24, 17.81], [-4.54, 5.21, 17.81], [-1.51, 7.77, 17.81], [-3.03, 9.73, 19.09], [-3.03, 6.49, 19.77], [-6.04, 3.24, 21.08], [-1.51, 6.49, 21.09], [-1.51, 8.45, 21.06], [-4.54, 4.53, 21.06], [-3.01, 6.52, 22.38], [-3.02, 9.69, 23.06], [-3.05, 6.46, 24.4], [-4.52, 3.27, 24.39], [-4.55, 5.24, 24.21], [-1.56, 7.76, 24.47], [-6.07, 3.62, 25.59], [-0.0, 0.01, 6.74], [0.0, 3.24, 8.15], [-10.6, 6.49, 7.89], [-10.59, 8.5, 7.94], [1.52, 4.47, 7.93], [3.02, 6.48, 9.3], [-0.0, 3.25, 10.06], [-12.11, 6.49, 11.27], [1.51, 3.24, 11.35], [1.51, 5.2, 11.31], [-10.59, 7.77, 11.31], [0.0, 3.24, 12.6], [0.0, 0.0, 13.29], [0.0, 3.24, 14.57], [-10.59, 6.49, 14.57], [-10.59, 8.45, 14.57], [1.51, 4.52, 14.57], [0.0, 0.0, 15.85], [0.0, 3.24, 16.53], [0.0, 0.0, 17.81], [1.51, 3.24, 17.81], [1.51, 5.21, 17.81], [-10.59, 7.77, 17.81], [0.0, 3.24, 19.09], [0.0, 0.0, 19.77], [-0.0, 3.25, 21.09], [-10.6, 6.48, 21.04], [-10.6, 8.44, 21.05], [1.51, 4.53, 21.05], [0.01, -0.02, 22.33], [0.03, 3.25, 23.07], [-9.09, 12.93, 24.27], [-10.56, 9.7, 24.45], [1.51, 5.19, 24.42], [-10.58, 7.7, 24.42], [-0.03, 2.94, 25.6], [-0.0, 6.49, 6.74], [-3.02, 3.24, 8.15], [1.51, 6.49, 7.89], [-1.51, 2.02, 7.94], [-1.51, 4.47, 7.93], [-0.0, 6.48, 9.3], [-3.03, 3.25, 10.06], [0.0, 6.49, 11.27], [-1.51, 3.24, 11.35], [-1.51, 5.2, 11.31], [-1.51, 1.29, 11.31], [-3.03, 3.24, 12.6], [0.0, 6.49, 13.29], [-3.03, 3.24, 14.57], [1.51, 6.49, 14.57], [-1.51, 1.96, 14.57], [-1.51, 4.52, 14.57], [0.0, 6.49, 15.85], [-3.03, 3.24, 16.53], [0.0, 6.49, 17.81], [-1.51, 3.24, 17.81], [-1.51, 5.21, 17.81], [-1.51, 1.28, 17.81], [-3.03, 3.24, 19.09], [0.0, 6.49, 19.77], [-3.03, 3.24, 21.07], [1.5, 6.49, 21.07], [-1.51, 1.96, 21.07], [-1.51, 4.53, 21.07], [-0.0, 6.5, 22.4], [-3.03, 3.22, 23.02], [0.02, 6.51, 24.43], [-1.53, 3.24, 24.34], [-1.48, 5.22, 24.42], [-1.48, 1.24, 24.26], [-3.01, 3.23, 25.56], [-10.31, 10.27, 37.89], [0.98, 6.24, 37.89], [-8.45, 12.31, 38.3], [-7.69, 9.88, 36.99], [-9.6, 11.87, 35.73], [-10.33, 6.26, 35.73], [-9.96, 9.06, 35.59], [-7.69, 9.88, 34.42], [-10.31, 10.28, 33.24], [0.97, 6.22, 33.24], [-8.45, 12.31, 33.24], [-7.68, 9.87, 32.06], [-9.6, 11.88, 30.75], [-10.32, 6.24, 30.75], [-9.96, 9.06, 30.89], [-7.72, 9.9, 29.5], [-10.23, 10.27, 28.55], [0.95, 6.32, 28.38], [-8.46, 12.33, 28.18], [-7.11, 10.13, 27.24], [-4.25, 7.03, 37.89], [-5.08, 9.48, 37.89], [-2.39, 9.06, 38.3], [-1.64, 6.63, 36.99], [-3.54, 8.63, 35.73], [-4.28, 3.02, 35.73], [-3.91, 5.82, 35.59], [-1.64, 6.63, 34.42], [-4.26, 7.04, 33.24], [-5.08, 9.47, 33.24], [-2.4, 9.06, 33.24], [-1.65, 6.64, 32.1], [-3.56, 8.63, 30.81], [-4.28, 3.02, 30.8], [-3.92, 5.83, 30.83], [-1.64, 6.6, 29.51], [-4.25, 6.9, 28.34], [-5.12, 9.48, 28.5], [-2.39, 9.02, 28.34], [-1.65, 6.61, 27.39], [-2.74, 2.17, 37.89], [-3.56, 4.62, 37.89], [-0.88, 4.2, 38.3], [-0.13, 1.77, 36.99], [-2.03, 3.76, 35.73], [0.26, 4.64, 35.73], [0.63, 7.44, 35.59], [-0.13, 1.77, 34.42], [-2.74, 2.17, 33.24], [-3.57, 4.6, 33.24], [-0.89, 4.2, 33.24], [-0.15, 1.77, 32.08], [-2.02, 3.76, 30.8], [0.27, 4.63, 30.8], [0.63, 7.45, 30.82], [-0.09, 1.77, 29.49], [-2.68, 2.11, 28.38], [-3.63, 4.68, 28.4], [-0.87, 4.21, 28.32], [-0.41, 1.72, 27.28], [-8.79, 5.41, 37.89], [-9.62, 7.86, 37.89], [-6.93, 7.44, 38.3], [-6.18, 5.01, 36.99], [-8.08, 7.0, 35.73], [-5.79, 7.88, 35.73], [-5.42, 10.68, 35.59], [-6.18, 5.01, 34.42], [-8.8, 5.42, 33.24], [-9.62, 7.85, 33.24], [-6.94, 7.44, 33.24], [-6.16, 5.0, 32.08], [-8.08, 7.02, 30.75], [-5.81, 7.89, 30.75], [-5.42, 10.7, 30.85], [-6.17, 5.02, 29.47], [-8.79, 5.39, 28.46], [-9.66, 7.91, 28.5], [-6.96, 7.45, 28.14], [-6.0, 5.0, 27.27]], "largest_force_eV_per_A": 0.074}, "run_times": ["structure search with the learned potential PET-MAD and D3 (260 atoms): 513 s on 16 vCPUs (Intel Xeon).", "r²SCAN+rVV10 potentials and edges of a bulk crystal in our DFT code (6 atoms): 3 s on 16 vCPUs (AMD EPYC).", "HSE06 band edges of a bulk crystal in our DFT code (6 atoms): 5 s on 16 vCPUs (Intel Xeon).", "r²SCAN+rVV10 relaxation of a slab in our DFT code, 6 runs (80 to 260 atoms): 97 to 4,064 s each on 16 vCPUs (AMD EPYC, Intel Xeon).", "r²SCAN+rVV10 single point of a slab in our DFT code, 2 runs (260 atoms): 480 to 569 s each on 60 vCPUs (Intel Xeon).", "r²SCAN+rVV10 single point of a slab in our DFT code, 3 runs (80 to 180 atoms): 127 to 327 s each on 16 vCPUs (Intel Xeon)."]}